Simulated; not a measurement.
{"series": "Diffusion of Zn in place of Cu, with one Cu vacancy, along grain boundaries of CuAl2 (θ phase)", "what_changes": "the boundary", "about": "These values are gathered from the members' own records, and the series may have further members that aren't given here. A pair of members is compared in the methods that have both. The methods disagree on it if two put it in opposite orders, each by more than any stated margin, and it's otherwise too close to tell if one is within that margin. Signs are counted likewise. A percentage is null where the mean size is within the margin. Agreement between methods doesn't show that they're right.", "quantities": [{"quantity": "migration barrier in the easiest direction, in eV", "methods_and_checks": ["r²SCAN forms and saddles in the DFT code, from a learned potential's search, with the other methods as single points on those structures, scaled to their own lattices. They're at 0 K, with one defect in a small periodic cell. Each migration barrier counts from the lowest state in its own cell, so a boundary that binds the mover can have a higher one than the crystal and still carry more. A migration barrier leaves out the cost of forming the defect. Antisites weren't sought beside a guest, while one of the host's own defects stands for any small group that was found with that atom less or more. Too few measurements could be compared to pass or fail our migration barriers in conducting compounds. The mean error of r²SCAN was 1.56 eV for 3 loosely measured activation energies of guests in films of TiN (205% of their size, with all of ours too high). Such measurements disagree widely, and a film may have open gaps between its grains."], "members": [{"member": "(112)[1-10] symmetric tilt boundary", "note": "For Zn in place of Cu, with one Cu vacancy, at the boundary: its route along [1-10] passes a form with an atom on another element's site, and such routes weren't sought systematically. At the boundary a lone Cu vacancy's lowest route passes through antisites in r²SCAN. Those weren't sought systematically beside the guest, so the guest's barrier may be too high, and its values don't compare with that vacancy's.", "r²SCAN": 2.01, "PBEsol": 2.02, "RPBE": 1.68}, {"member": "Σ5 (310)[001] symmetric tilt boundary", "note": "For Zn in place of Cu, with one Cu vacancy, at the boundary: its route along [001] passes a form with an atom on another element's site, and such routes weren't sought systematically. At the boundary a lone Cu vacancy's lowest route passes through antisites in r²SCAN. Those weren't sought systematically beside the guest, so the guest's barrier may be too high, and its values don't compare with that vacancy's.", "r²SCAN": 1.26, "PBEsol": 1.3, "RPBE": 1.11}, {"member": "(211) twin boundary", "note": "For Zn in place of Cu, with one Cu vacancy, at the boundary: in this narrow cell it can travel through its periodic image, by a closed row of displaced atoms or by leaving a part of itself behind, which is no lone defect's route. Such forms, and the hops whose proposed paths do so, were set aside. For Zn in place of Cu, with one Cu vacancy, at the boundary: its route along [01-1] passes a form with an atom on another element's site, and such routes weren't sought systematically. At the boundary a lone Cu vacancy's lowest route passes through antisites in r²SCAN. Those weren't sought systematically beside the guest, so the guest's barrier may be too high, and its values don't compare with that vacancy's.", "r²SCAN": 1.04, "PBEsol": 1.08, "RPBE": 0.9}], "agreement": {"margin": 0.05, "all methods": {"on_each_member's_sign": {"agree": 3, "disagree": 0}, "on_each_pair's_order": {"agree": 3, "disagree": 0}}, "PBEsol against r²SCAN": {"on_each_member's_sign": {"agree": 3, "disagree": 0}, "on_each_pair's_order": {"agree": 3, "disagree": 0}, "mean_difference": 0.03, "mean_absolute_difference_as_percent_of_the_mean_size": 2.1, "mean_absolute_difference_in_changes_between_members_as_percent_of_their_mean_size": 3.1}, "RPBE against r²SCAN": {"on_each_member's_sign": {"agree": 3, "disagree": 0}, "on_each_pair's_order": {"agree": 3, "disagree": 0}, "mean_difference": -0.207, "mean_absolute_difference_as_percent_of_the_mean_size": 14.4, "mean_absolute_difference_in_changes_between_members_as_percent_of_their_mean_size": 19.6}}}, {"quantity": "segregation energy of the lowest state, in eV (negative where it's bound)", "methods_and_checks": ["r²SCAN forms and saddles in the DFT code, from a learned potential's search, with the other methods as single points on those structures, scaled to their own lattices. They're at 0 K, with one defect in a small periodic cell. Each migration barrier counts from the lowest state in its own cell, so a boundary that binds the mover can have a higher one than the crystal and still carry more. A migration barrier leaves out the cost of forming the defect. Antisites weren't sought beside a guest, while one of the host's own defects stands for any small group that was found with that atom less or more. Too few measurements could be compared to pass or fail our migration barriers in conducting compounds. The mean error of r²SCAN was 1.56 eV for 3 loosely measured activation energies of guests in films of TiN (205% of their size, with all of ours too high). Such measurements disagree widely, and a film may have open gaps between its grains. "], "members": [{"member": "(112)[1-10] symmetric tilt boundary", "note": "For Zn in place of Cu, with one Cu vacancy, at the boundary: its route along [1-10] passes a form with an atom on another element's site, and such routes weren't sought systematically. For Zn in place of Cu, with one Cu vacancy, in the perfect crystal: its route in any direction passes a form with an atom on another element's site, and such routes weren't sought systematically. At the boundary a lone Cu vacancy's lowest route passes through antisites in r²SCAN. Those weren't sought systematically beside the guest, so the guest's barrier may be too high, and its values don't compare with that vacancy's.", "r²SCAN": -0.87, "PBEsol": -0.88, "RPBE": -0.76}, {"member": "Σ5 (310)[001] symmetric tilt boundary", "note": "For Zn in place of Cu, with one Cu vacancy, at the boundary: its route along [001] passes a form with an atom on another element's site, and such routes weren't sought systematically. For Zn in place of Cu, with one Cu vacancy, in the perfect crystal: its route in any direction passes a form with an atom on another element's site, and such routes weren't sought systematically. At the boundary a lone Cu vacancy's lowest route passes through antisites in r²SCAN. Those weren't sought systematically beside the guest, so the guest's barrier may be too high, and its values don't compare with that vacancy's.", "r²SCAN": -0.4, "PBEsol": -0.44, "RPBE": -0.44}, {"member": "(211) twin boundary", "note": "For Zn in place of Cu, with one Cu vacancy, at the boundary: in this narrow cell it can travel through its periodic image, by a closed row of displaced atoms or by leaving a part of itself behind, which is no lone defect's route. Such forms, and the hops whose proposed paths do so, were set aside. For Zn in place of Cu, with one Cu vacancy, at the boundary: its route along [01-1] passes a form with an atom on another element's site, and such routes weren't sought systematically. For Zn in place of Cu, with one Cu vacancy, in the perfect crystal: its route in any direction passes a form with an atom on another element's site, and such routes weren't sought systematically. At the boundary a lone Cu vacancy's lowest route passes through antisites in r²SCAN. Those weren't sought systematically beside the guest, so the guest's barrier may be too high, and its values don't compare with that vacancy's.", "r²SCAN": -0.56, "PBEsol": -0.51, "RPBE": -0.5}], "agreement": {"margin": 0.05, "all methods": {"on_each_member's_sign": {"agree": 3, "disagree": 0}, "on_each_pair's_order": {"agree": 3, "disagree": 0}}, "PBEsol against r²SCAN": {"on_each_member's_sign": {"agree": 3, "disagree": 0}, "on_each_pair's_order": {"agree": 3, "disagree": 0}, "mean_difference": 0.0, "mean_absolute_difference_as_percent_of_the_mean_size": 5.5, "mean_absolute_difference_in_changes_between_members_as_percent_of_their_mean_size": 19.1}, "RPBE against r²SCAN": {"on_each_member's_sign": {"agree": 3, "disagree": 0}, "on_each_pair's_order": {"agree": 3, "disagree": 0}, "mean_difference": 0.0433, "mean_absolute_difference_as_percent_of_the_mean_size": 11.5, "mean_absolute_difference_in_changes_between_members_as_percent_of_their_mean_size": 31.9}}}, {"quantity": "migration barrier in the easiest direction less the perfect crystal's, in eV", "methods_and_checks": ["r²SCAN forms and saddles in the DFT code, from a learned potential's search, with the other methods as single points on those structures, scaled to their own lattices. They're at 0 K, with one defect in a small periodic cell. Each migration barrier counts from the lowest state in its own cell, so a boundary that binds the mover can have a higher one than the crystal and still carry more. A migration barrier leaves out the cost of forming the defect. Antisites weren't sought beside a guest, while one of the host's own defects stands for any small group that was found with that atom less or more. Too few measurements could be compared to pass or fail our migration barriers in conducting compounds. The mean error of r²SCAN was 1.56 eV for 3 loosely measured activation energies of guests in films of TiN (205% of their size, with all of ours too high). Such measurements disagree widely, and a film may have open gaps between its grains."], "members": [{"member": "(112)[1-10] symmetric tilt boundary", "note": "For Zn in place of Cu, with one Cu vacancy, at the boundary: its route along [1-10] passes a form with an atom on another element's site, and such routes weren't sought systematically. For Zn in place of Cu, with one Cu vacancy, in the perfect crystal: its route in any direction passes a form with an atom on another element's site, and such routes weren't sought systematically. At the boundary a lone Cu vacancy's lowest route passes through antisites in r²SCAN. Those weren't sought systematically beside the guest, so the guest's barrier may be too high, and its values don't compare with that vacancy's.", "r²SCAN": 0.68, "PBEsol": 0.74, "RPBE": 0.65}, {"member": "Σ5 (310)[001] symmetric tilt boundary", "note": "For Zn in place of Cu, with one Cu vacancy, at the boundary: its route along [001] passes a form with an atom on another element's site, and such routes weren't sought systematically. For Zn in place of Cu, with one Cu vacancy, in the perfect crystal: its route in any direction passes a form with an atom on another element's site, and such routes weren't sought systematically. At the boundary a lone Cu vacancy's lowest route passes through antisites in r²SCAN. Those weren't sought systematically beside the guest, so the guest's barrier may be too high, and its values don't compare with that vacancy's.", "r²SCAN": -0.06, "PBEsol": 0.01, "RPBE": 0.08}, {"member": "(211) twin boundary", "note": "For Zn in place of Cu, with one Cu vacancy, at the boundary: in this narrow cell it can travel through its periodic image, by a closed row of displaced atoms or by leaving a part of itself behind, which is no lone defect's route. Such forms, and the hops whose proposed paths do so, were set aside. For Zn in place of Cu, with one Cu vacancy, at the boundary: its route along [01-1] passes a form with an atom on another element's site, and such routes weren't sought systematically. For Zn in place of Cu, with one Cu vacancy, in the perfect crystal: its route in any direction passes a form with an atom on another element's site, and such routes weren't sought systematically. At the boundary a lone Cu vacancy's lowest route passes through antisites in r²SCAN. Those weren't sought systematically beside the guest, so the guest's barrier may be too high, and its values don't compare with that vacancy's.", "r²SCAN": -0.29, "PBEsol": -0.2, "RPBE": -0.13}], "agreement": {"margin": 0.05, "all methods": {"on_each_member's_sign": {"agree": 2, "disagree": 1}, "on_each_pair's_order": {"agree": 3, "disagree": 0}}, "PBEsol against r²SCAN": {"on_each_member's_sign": {"agree": 2, "disagree": 0, "too_close_to_tell": 1}, "on_each_pair's_order": {"agree": 3, "disagree": 0}, "mean_difference": 0.0733, "mean_absolute_difference_as_percent_of_the_mean_size": 21.4, "mean_absolute_difference_in_changes_between_members_as_percent_of_their_mean_size": 3.1}, "RPBE against r²SCAN": {"on_each_member's_sign": {"agree": 2, "disagree": 1}, "on_each_pair's_order": {"agree": 3, "disagree": 0}, "mean_difference": 0.09, "mean_absolute_difference_as_percent_of_the_mean_size": 32.0, "mean_absolute_difference_in_changes_between_members_as_percent_of_their_mean_size": 19.6}}}, {"quantity": "activation energy of that mover's dilute flux in the easiest direction less the perfect crystal's, in eV (with the segregation energy counted)", "methods_and_checks": ["r²SCAN forms and saddles in the DFT code, from a learned potential's search, with the other methods as single points on those structures, scaled to their own lattices. They're at 0 K, with one defect in a small periodic cell. Each migration barrier counts from the lowest state in its own cell, so a boundary that binds the mover can have a higher one than the crystal and still carry more. A migration barrier leaves out the cost of forming the defect. Antisites weren't sought beside a guest, while one of the host's own defects stands for any small group that was found with that atom less or more. Too few measurements could be compared to pass or fail our migration barriers in conducting compounds. The mean error of r²SCAN was 1.56 eV for 3 loosely measured activation energies of guests in films of TiN (205% of their size, with all of ours too high). Such measurements disagree widely, and a film may have open gaps between its grains. "], "members": [{"member": "(112)[1-10] symmetric tilt boundary", "note": "For Zn in place of Cu, with one Cu vacancy, at the boundary: its route along [1-10] passes a form with an atom on another element's site, and such routes weren't sought systematically. For Zn in place of Cu, with one Cu vacancy, in the perfect crystal: its route in any direction passes a form with an atom on another element's site, and such routes weren't sought systematically. At the boundary a lone Cu vacancy's lowest route passes through antisites in r²SCAN. Those weren't sought systematically beside the guest, so the guest's barrier may be too high, and its values don't compare with that vacancy's.", "r²SCAN": -0.19, "PBEsol": -0.14, "RPBE": -0.11}, {"member": "Σ5 (310)[001] symmetric tilt boundary", "note": "For Zn in place of Cu, with one Cu vacancy, at the boundary: its route along [001] passes a form with an atom on another element's site, and such routes weren't sought systematically. For Zn in place of Cu, with one Cu vacancy, in the perfect crystal: its route in any direction passes a form with an atom on another element's site, and such routes weren't sought systematically. At the boundary a lone Cu vacancy's lowest route passes through antisites in r²SCAN. Those weren't sought systematically beside the guest, so the guest's barrier may be too high, and its values don't compare with that vacancy's.", "r²SCAN": -0.47, "PBEsol": -0.43, "RPBE": -0.36}, {"member": "(211) twin boundary", "note": "For Zn in place of Cu, with one Cu vacancy, at the boundary: in this narrow cell it can travel through its periodic image, by a closed row of displaced atoms or by leaving a part of itself behind, which is no lone defect's route. Such forms, and the hops whose proposed paths do so, were set aside. For Zn in place of Cu, with one Cu vacancy, at the boundary: its route along [01-1] passes a form with an atom on another element's site, and such routes weren't sought systematically. For Zn in place of Cu, with one Cu vacancy, in the perfect crystal: its route in any direction passes a form with an atom on another element's site, and such routes weren't sought systematically. At the boundary a lone Cu vacancy's lowest route passes through antisites in r²SCAN. Those weren't sought systematically beside the guest, so the guest's barrier may be too high, and its values don't compare with that vacancy's.", "r²SCAN": -0.84, "PBEsol": -0.72, "RPBE": -0.63}], "agreement": {"margin": 0.05, "all methods": {"on_each_member's_sign": {"agree": 3, "disagree": 0}, "on_each_pair's_order": {"agree": 3, "disagree": 0}}, "PBEsol against r²SCAN": {"on_each_member's_sign": {"agree": 3, "disagree": 0}, "on_each_pair's_order": {"agree": 3, "disagree": 0}, "mean_difference": 0.07, "mean_absolute_difference_as_percent_of_the_mean_size": 14.0, "mean_absolute_difference_in_changes_between_members_as_percent_of_their_mean_size": 12.3}, "RPBE against r²SCAN": {"on_each_member's_sign": {"agree": 3, "disagree": 0}, "on_each_pair's_order": {"agree": 3, "disagree": 0}, "mean_difference": 0.133, "mean_absolute_difference_as_percent_of_the_mean_size": 26.7, "mean_absolute_difference_in_changes_between_members_as_percent_of_their_mean_size": 20.0}}}]}